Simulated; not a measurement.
{"material": "Pnma SrRuO₃(100) on Cmce P(010)", "family": "metals on semiconductors and insulators", "design": {"substrate": "P", "film": "SrRuO3", "fit": 1}, "method": "One abrupt interface between two stoichiometric slabs in vacuum, at 0 K, with the film strained to the substrate. Indices are on the axes of each space group's standard setting. Each crystal was relaxed beforehand in r²SCAN+rVV10 in VASP. The learned potential PET-MAD ranked its faces and endings, and with D3 chose the arrangement, and but for magnetic metals and some other magnets set the film's thinning and inner displacements and each slab's far face, which DFT holds as they are. r²SCAN+rVV10 in our DFT code (PAW, 480 eV, dipole correction) relaxed up to 6 Å on each side of the interface, and the same atoms of each slab alone, for up to three pairs of endings. The values are those of the pair with the highest work of separation less the cost of its two cuts, which is the potential's less what the bare slabs gain in DFT. Band edges are those of the unstrained bulk crystals in HSE06, plus any spin–orbit shift from r²SCAN in VASP, lined up by the atoms' potentials in each slab's middle, and followed to the interface along any field there.", "check_against_measurements": {"summary": "The barriers were compared with published measurements on 249 pairs, whatever face was measured and with a pair's two barriers related by its measured gap, and were 0.45 eV off for electrons and 0.53 for holes (root mean square), with the largest misses on wide gaps. Their differences between two substrates under one metal beat predicting none, though for electrons only narrowly without the gaps of over 5 eV, but those between two metals on one substrate didn't: they were 0.44 eV off against 0.38, though 70% of those measured at 0.2 eV or more had the right sign. The works were compared with those of 62 pairs, mostly from liquid drops on ceramics or glass and then raised by 28% (the median by which the solid metals' calculated surface energies exceed their liquids' measured surface tensions), and were 0.76 J/m² too high on average, most of all on nitrides, SiC and diamond, and their differences were worse than predicting none (1.04 against 0.54 J/m²). The dipole is unchecked. Where two metals' barriers were calculated to differ by 0.65 eV or more, the measured difference was typically a third of that, so a ranking of metals is the calculation's, and may not hold in real contacts. The 25 electron barriers that were calculated at 0.6 eV or less, with 1.5 eV or more for holes, were 0.5 eV too low on average. About a fifth of the library was added after this comparison: most of its magnets, ordered alloys and semimetals, every crystal of over 24 atoms, and those with Pr, Nd or a noble gas. Eleven electron barriers with those metals, seven of them Cr's, were then 0.77 eV off, or 0.43 without Cr on BN, which was 2.2 eV too low. Three more were stopped unfinished.", "properties": {"electron barrier": {"bar": "missed, with an error in a change of substrate of 0.63 eV, against a bar of 0.40 and 1.31 for predicting no change", "least_change_taken_as_resolved": "0.65 eV"}, "hole barrier": {"bar": "missed, with an error in a change of substrate of 0.80 eV, against a bar of 0.40 and 1.71 for predicting no change", "least_change_taken_as_resolved": "0.8 eV"}}, "failed": {"a barrier's change between two metals on one substrate": "an error of 0.44 eV, against a bar of 0.40 and 0.38 for predicting no change", "work of separation": "an error in a change of 1.04 J/m², against a bar of 0.45 and 0.54 for predicting no change"}}, "known_limit": "Against measurements of liquid metals on crystals with a gap, this method's works of separation did worse than predicting no change. They are those of ideal, clean faces, and can be many times the measured ones, above all on diamond, SiC and nitrides. Our DFT code often warns that a k-mesh, which is shifted off Γ, lacks the crystal's symmetry. For 107 bulk crystals with that warning, the HSE06 gaps were within 0.1 eV of VASP's. Its effect on the slabs is untested.", "warnings": ["Nothing tests how far the two crystals would react in time, or whether this interface could be grown. Other faces, endings or oxygen contents can give very different values."], "caution": "Some of these results are doubtful; see the notes after them.", "substrate": {"formula": "P", "space_group": "Cmce", "lattice_lengths_A": [3.287, 10.659, 4.484], "face": "(010)", "cells_in_the_ending": 1, "outer_planes_before_relaxing": "P₂, P₂ at 2.1 Å", "hse06_gap_eV": 0.39, "r2scan_rvv10_gap_without_spin_orbit_coupling_eV": 0.01, "spin_orbit_coupling_included": false, "bare_ionisation_energy_eV": 4.66, "bare_electron_affinity_eV": 4.27}, "film": {"formula": "SrRuO3", "space_group": "Pnma", "lattice_lengths_A": [5.531, 7.848, 5.568], "face": "(100)", "cells_in_the_ending": 1, "outer_planes_before_relaxing": "SrRu₂O₂, O₂ at 1.2 Å, O₂ at 1.6 Å, Sr₂Ru₂O₂ at 2.8 Å (the cut goes through a plane of Sr₂Ru₂O₂, and leaves it partly filled, with SrRu₂O₂)", "on_the_relaxed_bare_face": "each element's outermost atom lies at a depth of 0.0 Å for O, 0.3 Å for Ru and 0.6 Å for Sr", "note": "The lattice lengths are the unstrained crystal's, and the bare levels the strained film's.", "bare_work_function_eV": 3.44}, "fit": "1 cell of SrRuO₃(100) on 3 of P(010), with [001] along [10-1], in 44.2 Å² and 110 atoms; the film is strained by +2.5% and −1.3% in the plane and −0.7% along its normal", "values": {"electron_barrier_eV": 0.41, "hole_barrier_eV": -0.02, "work_of_separation_J_per_m2": 1.45, "shortest_distance_across_A": 1.73, "interface_dipole_eV": -1.24}, "standard_errors": {"work_of_separation_J_per_m2": 0.35, "electron_barrier_eV": 0.3, "hole_barrier_eV": 0.3, "interface_dipole_eV": 1.01, "shortest_distance_across_A": 0.09}, "definitions": {"electron_barrier_eV": "The substrate's conduction edge less the Fermi level.", "hole_barrier_eV": "The Fermi level less the substrate's valence edge.", "work_of_separation_J_per_m2": "The energy to part the interface into two relaxed slabs, with the film still strained.", "shortest_distance_across_A": "The shortest distance between an atom of the substrate and one of the film.", "interface_dipole_eV": "How far joining raises the film's levels against the substrate's, from where a common vacuum level puts them.", "standard_errors": "Rough allowances for tied endings, a field in a slab, charge in r²SCAN's bands or a semimetal's gap on the k-mesh. They aren't statistical, and leave out the method's own error."}, "search": ["the learned potential PET-MAD, with D3's dispersion, relaxed 30 placings of 3 pairs of endings, and has a work of separation of 1.47 J/m² for this one", "P ends, before relaxing and in one cell of its face, in P₂, P₂ at 2.1 Å", "SrRuO₃ ends, before relaxing and in one cell of its face, in SrRu₂O₂, O₂ at 1.2 Å, O₂ at 1.6 Å, Sr₂Ru₂O₂ at 2.8 Å (the cut goes through a plane of Sr₂Ru₂O₂, and leaves it partly filled, with SrRu₂O₂)", "in the search, ferromagnetic SrRuO₃ kept its bulk's structure throughout"], "other_endings": ["in the same DFT with SrRuO₃ ending in O₂, Sr₂Ru₂O₂ at 1.2 Å, O₂ at 2.4 Å, O₂ at 2.8 Å, which ranks 0.15 J/m² behind: electron barrier 0.41 eV, hole barrier −0.02 eV, dipole −0.06 eV and work of separation 0.74 J/m², with a bare work function of 4.62 eV for SrRuO₃ and O–P nearest across (its joined cell's furthest atom, of P, moved 0.59 Å; less sure, for charge in r²SCAN's own bands and a negative barrier)", "in the same DFT with SrRuO₃ ending in O, O at 0.3 Å, Sr₂Ru₂O₂ at 1.5 Å, O₂ at 2.8 Å (the cut goes through a plane of O₂, and leaves it partly filled, with O), which ranks 0.21 J/m² behind: electron barrier −0.03 eV, hole barrier 0.42 eV, dipole +0.75 eV and work of separation 0.78 J/m², with a bare work function of 4.99 eV for SrRuO₃ and O–P nearest across (its joined cell's furthest atom, of P, moved 1.40 Å; less sure, for charge in r²SCAN's own bands, a negative barrier and a rearranged joined cell)", "another pair of endings ties with the first, in this ranking or in the potential's alone, so its values could have come first"], "bonding": "shortest distance across 1.73 Å (O–P, the film's atom first); contacts within 1.17 times their covalent radii and 0.7 Å of both atoms' shortest: O–P 2.3 per nm² at 1.73 Å, Ru–P 6.8 per nm² at 2.28–2.35 Å, Sr–P 2.3 per nm² at 3.04 Å", "structure": {"cell_A": [[3.287, 4.484, 0.0], [-6.574, 4.484, 0.0], [0.0, 0.0, 53.76]], "symbols": "P P P P P P P P P P P P P P P P P P P P P P P P P P P P P P P P P P P P P P P P P P P P P P P P P P P P P P P P P P P P Sr O O O O Sr O Ru Ru O Sr O O O O Sr O Ru Ru O Sr O O O O Sr O Ru Ru O Sr O O O O Sr O Ru Ru O Sr O O O O Sr O Ru Ru O", "substrate_atoms": 60, "positions_from_the_learned_potential_A": [[-1.65, 6.38, 7.24], [-3.3, 4.92, 7.23], [-1.65, 7.16, 9.33], [-3.3, 8.62, 9.33], [-3.29, 6.34, 12.55], [-1.64, 4.87, 12.55], [-3.29, 7.11, 14.66], [-4.93, 4.1, 14.66], [-1.64, 6.34, 17.87], [-3.29, 4.87, 17.87], [-1.64, 7.11, 19.99], [-3.29, 8.58, 19.99], [-3.29, 6.34, 23.2], [-1.64, 4.87, 23.2], [-3.29, 7.11, 25.32], [-4.93, 4.1, 25.32], [-1.62, 6.37, 28.76], [-3.21, 4.87, 28.6], [-1.73, 7.42, 30.81], [-3.37, 8.78, 30.31], [-4.94, 6.38, 7.24], [-0.01, 0.44, 7.23], [1.64, 2.67, 9.33], [-0.01, 4.14, 9.33], [-0.0, 1.85, 12.55], [-4.93, 4.87, 12.55], [0.0, 2.63, 14.66], [1.64, 4.1, 14.66], [-4.93, 6.34, 17.87], [-0.0, 0.39, 17.87], [1.64, 2.63, 19.99], [0.0, 4.1, 19.99], [-0.0, 1.85, 23.2], [-4.93, 4.87, 23.2], [0.0, 2.63, 25.32], [1.64, 4.1, 25.32], [-4.87, 6.35, 28.3], [-0.04, 0.49, 28.25], [1.76, 2.59, 30.36], [0.08, 3.87, 30.86], [-1.65, 1.89, 7.24], [-0.01, 4.92, 7.23], [-1.65, 2.67, 9.33], [-3.3, 4.14, 9.33], [-0.0, 6.34, 12.55], [1.64, 4.87, 12.55], [-3.29, 2.63, 14.66], [-1.64, 4.1, 14.66], [-1.64, 1.85, 17.87], [-0.0, 4.87, 17.87], [-1.64, 2.63, 19.99], [-3.29, 4.1, 19.99], [-0.0, 6.34, 23.2], [1.64, 4.87, 23.2], [-3.29, 2.63, 25.32], [-1.64, 4.1, 25.32], [-1.74, 1.92, 28.6], [-0.04, 4.89, 28.76], [-1.71, 2.54, 30.78], [-3.22, 4.22, 30.78], [-0.86, 5.76, 46.53], [-3.43, 6.0, 45.44], [0.24, 3.5, 45.44], [-4.69, 3.5, 45.12], [-1.78, 1.52, 45.12], [0.79, 1.27, 44.03], [-1.05, 5.5, 43.92], [0.78, 4.62, 43.9], [-2.51, 6.86, 43.9], [2.6, 3.75, 43.88], [-2.52, 3.49, 43.78], [-3.62, 5.74, 42.69], [0.05, 3.24, 42.69], [-1.6, 7.73, 42.37], [1.31, 5.74, 42.37], [2.41, 3.49, 41.28], [-2.33, 3.75, 41.18], [-0.87, 2.38, 41.16], [-4.15, 4.62, 41.16], [0.6, 1.01, 41.14], [-0.86, 5.76, 41.03], [-3.43, 6.0, 39.94], [0.24, 3.5, 39.94], [-4.69, 3.5, 39.62], [-1.78, 1.52, 39.62], [0.79, 1.27, 38.53], [-1.05, 5.5, 38.43], [0.78, 4.62, 38.41], [-2.51, 6.86, 38.41], [2.6, 3.75, 38.39], [-2.52, 3.49, 38.28], [-3.62, 5.74, 37.19], [0.05, 3.24, 37.19], [-1.6, 7.73, 36.87], [1.31, 5.74, 36.87], [2.41, 3.49, 35.78], [-2.33, 3.75, 35.68], [-0.87, 2.38, 35.66], [-4.15, 4.62, 35.66], [0.6, 1.01, 35.64], [-0.86, 5.76, 35.54], [-3.43, 6.0, 34.45], [0.24, 3.5, 34.45], [-4.69, 3.5, 34.13], [-1.78, 1.52, 34.13], [0.79, 1.27, 33.04], [-1.05, 5.5, 32.93], [0.78, 4.62, 32.91], [-2.51, 6.86, 32.91], [2.6, 3.75, 32.89]], "relaxed_positions_A": [[-1.65, 6.38, 7.24], [-3.3, 4.92, 7.23], [-1.65, 7.16, 9.33], [-3.3, 8.62, 9.33], [-3.29, 6.34, 12.55], [-1.64, 4.87, 12.55], [-3.29, 7.11, 14.66], [-4.93, 4.1, 14.66], [-1.64, 6.34, 17.87], [-3.29, 4.87, 17.87], [-1.64, 7.11, 19.99], [-3.29, 8.58, 19.99], [-3.29, 6.34, 23.2], [-1.64, 4.87, 23.2], [-3.29, 7.11, 25.32], [-4.93, 4.1, 25.32], [-1.63, 6.09, 28.64], [-3.21, 4.56, 28.61], [-1.69, 7.15, 30.63], [-3.43, 8.52, 30.69], [-4.94, 6.38, 7.24], [-0.01, 0.44, 7.23], [1.64, 2.67, 9.33], [-0.01, 4.14, 9.33], [0.0, 1.85, 12.55], [-4.93, 4.87, 12.55], [0.0, 2.63, 14.66], [1.64, 4.1, 14.66], [-4.93, 6.34, 17.87], [0.0, 0.39, 17.87], [1.64, 2.63, 19.99], [0.0, 4.1, 19.99], [0.0, 1.85, 23.2], [-4.93, 4.87, 23.2], [0.0, 2.63, 25.32], [1.64, 4.1, 25.32], [-4.93, 6.0, 28.36], [-0.07, 0.1, 28.34], [1.72, 2.29, 30.42], [0.04, 3.62, 30.84], [-1.65, 1.89, 7.24], [-0.01, 4.92, 7.23], [-1.65, 2.67, 9.33], [-3.3, 4.14, 9.33], [0.0, 6.34, 12.55], [1.64, 4.87, 12.55], [-3.29, 2.63, 14.66], [-1.64, 4.1, 14.66], [-1.64, 1.85, 17.87], [0.0, 4.87, 17.87], [-1.64, 2.63, 19.99], [-3.29, 4.1, 19.99], [0.0, 6.34, 23.2], [1.64, 4.87, 23.2], [-3.29, 2.63, 25.32], [-1.64, 4.1, 25.32], [-1.72, 1.51, 28.68], [-0.08, 4.53, 28.72], [-1.76, 2.0, 30.95], [-3.18, 3.85, 30.76], [-0.63, 5.87, 46.45], [-3.2, 6.11, 45.36], [0.46, 3.61, 45.36], [-4.47, 3.61, 45.04], [-1.56, 1.63, 45.04], [1.01, 1.39, 43.95], [-0.83, 5.61, 43.85], [1.0, 4.73, 43.83], [-2.29, 6.97, 43.83], [2.82, 3.86, 43.81], [-2.3, 3.6, 43.71], [-3.39, 5.85, 42.62], [0.27, 3.35, 42.62], [-1.37, 7.84, 42.3], [1.54, 5.85, 42.3], [2.63, 3.6, 41.21], [-2.11, 3.86, 41.1], [-0.64, 2.49, 41.08], [-3.93, 4.73, 41.08], [0.82, 1.12, 41.06], [-0.63, 5.87, 40.96], [-3.2, 6.11, 39.87], [0.46, 3.61, 39.87], [-4.47, 3.61, 39.55], [-1.56, 1.63, 39.55], [1.01, 1.39, 38.46], [-0.83, 5.61, 38.36], [1.0, 4.73, 38.34], [-2.29, 6.97, 38.34], [2.82, 3.86, 38.32], [-2.3, 3.6, 38.21], [-3.35, 5.82, 37.16], [0.22, 3.43, 37.06], [-1.35, 7.79, 36.84], [1.55, 5.88, 36.84], [2.6, 3.63, 35.68], [-2.15, 3.8, 35.59], [-0.65, 2.5, 35.51], [-3.94, 4.68, 35.57], [0.86, 1.15, 35.75], [-0.58, 5.83, 35.47], [-3.33, 6.1, 34.41], [0.5, 3.46, 34.24], [-4.68, 3.64, 34.16], [-1.35, 1.29, 34.16], [0.99, 1.26, 33.18], [-0.88, 5.48, 33.05], [0.9, 4.88, 32.55], [-2.31, 6.58, 32.75], [2.86, 3.73, 32.37]], "largest_force_eV_per_A": 0.078}, "notes_on_the_results": {"warnings": ["r²SCAN all but closes P's gap, so its edges are less sure.", "The Fermi level has reached r²SCAN's own valence band, whose carriers hold it back, so the barriers are less sure. The edges are read just behind the relaxed atoms.", "A negative barrier's size isn't reliable, since the edges were corrected after the charge had settled, and the k-mesh misses the band's extremum. It means that there is little or no barrier, and that the other is about the gap."]}, "run_times": ["structure search with the learned potential PET-MAD and D3 (110 atoms): 278 s on 16 vCPUs (Intel Xeon).", "r²SCAN+rVV10 potentials and edges of a bulk crystal in our DFT code (4 atoms): 6 s on 16 vCPUs (AMD EPYC).", "HSE06 band edges of a bulk crystal in our DFT code (4 atoms): 7 s on 16 vCPUs (AMD EPYC).", "r²SCAN+rVV10 relaxation of a slab in our DFT code, 9 runs (50 to 110 atoms): 304 to 1,628 s each on 16 vCPUs (AMD EPYC, Intel Xeon).", "r²SCAN+rVV10 single point of a slab in our DFT code, 7 runs (50 to 110 atoms): 38 to 491 s each on 16 vCPUs (AMD EPYC, Intel Xeon).", "r²SCAN+rVV10 relaxation of a slab in our DFT code (50 atoms): 545 s on 16 vCPUs (Intel Xeon)."]}